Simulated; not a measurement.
{"film": "amorphous In–Ga oxide (In:Ga = 1:1)", "defect": "one H in an oxygen vacancy", "series": "Single H atoms in oxygen vacancies in amorphous In–Ga oxide (In:Ga = 1:1), from site to site", "method": "Plane-wave PAW DFT in our DFT code, at the one k-point (¼, ¼, ¼) and at the film's own fixed lattice. r²SCAN found the structures, with the middle of a smooth cutoff at 330 eV in the searches and then at 540 eV. HSE06, DD-PBE0 and HISS are single points at those structures, at 510 eV. DD-PBE0 has 1/ε∞ = 0.275 of exact exchange, by the film's calculated ε∞, and HISS is a double range-separated hybrid. An even number of electrons was relaxed without spin, and then tested for a lower magnetic state in r²SCAN, but in the hybrids only at saddles with a narrow gap. \"HSE06, relaxed\" is no single point, but has each structure converged again in HSE06. At each charge DFT relaxed starting structures about the site, and for a full shell that stayed there a learned potential proposed more. The lowest form at the site was taken, which needn't be the lowest in the cell. Where hops were searched, it then settled, step by step, into any lower minimum that it reaches with its electrons kept, either over less than 0.2 eV or, if that minimum is no hop away, by a way no higher than its lowest hop. Values are for the settled form unless they say otherwise. Only forms with the H on metal were searched, and a hydroxyl beside trapped electrons may lie lower. Further electrons count as the defect's if a metal within 4.2 Å of the H has a good share of them, so their trap may be a new bond beside it. Some starts at −1 moved metals or an O by 1 to 3 Å to make room for one, and how fast such a form arises is unknown. The learned potential followed up only the first round of those starts, and only where that gave a new or lower form. A hop moves an O or H by over 1.5 Å to another site, or changes what an H is bonded to. It keeps any trapped electrons at every minimum and saddle on its way, and in r²SCAN has a barrier back of at least 0.15 eV. Its barrier is r²SCAN's highest saddle over the start, with no zero-point energy or correction for images. Where it has several, those within 0.1 eV of that one were tested too, and some lower ones, as where its prefactor is large. Its rate adds the waiting time over any of them that lengthens the wait by a quarter or more in some method. An untested one may still be the slowest. A rate is along that one way, and counts no time in any minimum but the start. A hop's end may fall further. A single hop may be undone, so these aren't the activation energies of diffusion. Climbing-image nudged elastic bands (NEBs) ran towards the likeliest neighbouring minima. A saddle was sought at each hump, and any that converged was relaxed down both sides, until saddles, or NEBs with no hump, joined the two ends, or a few rounds had run. The lowest hops found are given, with each sort of end in turn. Rates are from harmonic transition-state theory with quantum modes and no thermal expansion, times Skodje and Truhlar's tunnelling factor for a parabolic barrier. A prefactor is one saddle's rate divided by exp(−barrier/kT), so it includes the zero-point energy, which the barrier leaves out. Every method's rate has r²SCAN's prefactor, in which any other mode within 15 cm⁻¹ of zero counts as 15. The modes are the whole cell's, at the lower cutoff. Structures and charges are r²SCAN's. In, Ga and Zn count as bonded to O within 2.65, 2.35 and 2.5 Å, and to H within 2.45, 2.2 and 2.25. A bond to O is broken or made if it passes that by 0.15 Å on both sides. Coordinates are in Å from the O, the vacant site, the H or the middle of two H.", "film's_making": "The film is modelled by 8 cubic, periodic and stoichiometric cells of 180 atoms, with no surface and no hydrogen of their own. A learned potential cooled each from a melt, at 10 K/ps from 1,900 to 700 K, at no pressure. r²SCAN relaxed the cells to zero pressure, though a cube keeps a shear stress of about 1 GPa, and aged them: it put a vacancy (neutral, and +2) or a proton at each O, or a hydride beside each metal atom, relaxed, undid that and relaxed again, and kept any form that was over 0.04 eV lower with no O–O or metal–metal bond. A wider search can still find lower ones. A sputtered or ALD film isn't made so, and its structure may differ.", "known_errors": "At 34 sites r²SCAN's search was repeated with twice the effort and another seed. Of their 50 lowest barriers, 37 stayed within 0.05 eV. The rest moved by a median of 24%, and three several-fold, mostly as the defect began in another form. At the full cutoff and with opposite finite differences, 12 hops' r²SCAN prefactors moved by 0.08 of a decade (root mean square; 20%), but the harmonic approximation itself wasn't tested. Converged again in cells eight times as large, in r²SCAN at the lower cutoff, 61 barriers moved by 0.10 eV (root mean square; 12% of their mean), and most where the defect rearranges the film widely. Nine more had saddles whose filled level lay over r²SCAN's conduction edge or within 0.3 eV of it, and at least four of those ionised. Even with their electrons kept at the defect, the nine fell by 25% on average (17% in HSE06 at those structures), and two by over 75%. At the same structures, 31 r²SCAN barriers differed in VASP by 0.05 eV (root mean square; 6%). Against the RPA at the same structures, 36 barriers of defects with H were on average 12% lower in r²SCAN, and 7 to 8% in HSE06 and DD-PBE0, while HISS's scattered by 12%. For 24 of bare vacancies, the root mean square difference was 5% in HSE06 and DD-PBE0, 10% in r²SCAN and 14% in HISS.", "lab_check": "We found no measured barrier or rate that is known to be this defect's, so these values are unchecked. Models of films' anneals and transistors' drift that were built on like calculations have missed their tests against measurements.", "cell": {"atoms": "In36 Ga36 O108", "side_Å": 13.14, "film's_density_g/cm³": 6.02}, "site": "cell 1, site 124 (InGa2), an O that was chosen at random, apart from its cell's others", "charges": [{"charge": "+1", "start": {"vacant_O_site_in_the_perfect_film": {"its_metals_(and_how_many_O_each_has)": "Ga at 1.90 Å (4 O), Ga at 1.92 Å (5 O), In at 2.24 Å (6 O)", "Bader_charge_e": -1.3, "electron's_potential_energy_over_the_mean_at_O_eV": -0.16}, "hydrogen_is": "H on metal", "hydrogen": [{"nearest_O_Å": 2.689, "its_metals": "Ga at 1.67 Å (4 O), In at 2.13 Å (5 O)", "Bader_charge_e": -0.46}]}, "search": "36 relaxations at neighbouring places, 27 NEBs and 36 saddles", "ionising": "It can give electrons to the conduction band, as it becomes a hydroxyl. In r²SCAN the lowest such way found has its top 1.25 eV over the start. That is only an upper bound, and has no rate, since the band lies well over its true edge at this k-point.", "hops": [{"hop": "from H on metal to a hydroxyl", "saddles_on_the_way": 1, "H_moves_Å": [2.36], "film's_change": {"furthest_move": "Ga by 1.14 Å", "move_over_0.5_Å": "1 Ga, 3 O and 1 In", "bonds_broken": "1 In–O and 1 Ga–O", "bonds_made": "1 Ga–O"}, "saddle": {"its_unstable_mode_moves_most": "H", "hydrogen": [{"nearest_O_Å": 1.467, "its_metals": "Ga at 1.69 Å (3 O)", "Bader_charge_e": 0.06}], "atoms_within_3.5_Å_of_the_moving_H_xyz": "H 0.00 0.00 0.00; O 0.11 -0.57 -1.35; Ga -1.39 0.59 0.77; O 2.39 -0.52 0.73; O -2.14 -1.34 0.97; O -1.67 2.10 -0.42; In 0.64 0.65 -2.87; Ga 0.34 -2.24 -2.10; In 2.18 1.26 1.89; Ga -1.03 -2.30 2.15; O 0.68 -2.82 1.84; O 0.37 2.66 -2.18", "imaginary_wavenumber_cm⁻¹": 1214}, "end": {"hydrogen_is": "a hydroxyl", "hydrogen": [{"nearest_O_Å": 0.987, "next_O_Å": 1.84, "between_those_O_Å": 2.8, "nearest_O's_metals": "Ga at 1.89 Å (4 O), In at 2.08 Å (5 O)", "Bader_charge_e": 0.62}], "trapped_electrons": {"of_the_highest_filled_level": "In with 4 O has 25% (and gains 0.78 e), Ga with 4 O has 12% (and gains 0.36 e)", "closest_of_those_metals": "In–Ga at 2.99 Å, against 3.67 in the perfect film"}}, "end_over_the_start_eV": {"r²SCAN": -0.47, "HSE06": -0.6, "DD-PBE0": -0.58, "HISS": -0.45, "HSE06, relaxed": -0.59}, "barrier_eV": {"r²SCAN": 1.19, "HSE06": 1.23, "DD-PBE0": 1.26, "HISS": 1.39, "HSE06, relaxed": 1.25}, "barrier's_range_across_methods": {"eV": 0.19, "percent_of_their_mean": 15}, "repeats": [{"method": "r²SCAN in VASP 6.6.1, with its usual PAW potentials (In_d, Ga_d, Zn, O and H), at 600 eV and at the same k-point and structures. Where a filled level lies within 0.5 eV of the conduction edge, the lower of a singlet and a triplet is taken. A charged cell's PBEsol start warns of BRMIX, as it begins from neutral atoms.", "barrier_eV": 1.2}], "zero-point_change_eV": -0.04, "rates": {"100 °C": {"prefactor_THz": 110.0, "log10_of_the_rate_per_second": {"r²SCAN": -2.1, "HSE06": -2.6, "DD-PBE0": -3.0, "HISS": -4.7, "HSE06, relaxed": -2.8}, "range_in_decades": 2.6, "H's_rate_over_D's": 3.2}, "250 °C": {"prefactor_THz": 47.0, "log10_of_the_rate_per_second": {"r²SCAN": 2.2, "HSE06": 1.8, "DD-PBE0": 1.6, "HISS": 0.3, "HSE06, relaxed": 1.6}, "range_in_decades": 1.9, "H's_rate_over_D's": 2.0}, "400 °C": {"prefactor_THz": 35.0, "log10_of_the_rate_per_second": {"r²SCAN": 4.6, "HSE06": 4.3, "DD-PBE0": 4.1, "HISS": 3.2, "HSE06, relaxed": 4.2}, "range_in_decades": 1.5, "H's_rate_over_D's": 1.7}}}, {"hop": "from H on metal to a hydroxyl", "saddles_on_the_way": 2, "H_moves_Å": [2.27], "film's_change": {"furthest_move": "O by 0.87 Å", "move_over_0.5_Å": "1 O and 1 Ga", "bonds_broken": "1 Ga–O", "bonds_made": "1 In–O"}, "saddle": {"its_unstable_mode_moves_most": "H", "hydrogen": [{"nearest_O_Å": 1.365, "next_O_Å": 2.51, "between_those_O_Å": 3.28, "nearest_O's_metals": "Ga at 1.89 Å (5 O), Ga at 1.96 Å (5 O), In at 2.33 Å (5 O)", "its_metals": "Ga at 1.82 Å (3 O), In at 2.20 Å (5 O)", "Bader_charge_e": 0.0}], "atoms_within_3.5_Å_of_the_moving_H_xyz": "H 0.00 0.00 0.00; O 1.25 -0.55 0.05; Ga -1.76 0.27 -0.40; In 1.05 1.36 1.37; O -1.23 -0.58 -2.11; Ga 1.26 -1.83 1.54; O 0.92 -0.36 2.72; Ga 2.28 -1.42 -1.27; O 2.16 2.21 -0.22; O -2.90 -1.06 0.39; O -0.27 -2.84 1.26; O -2.50 1.90 -0.99; Ga -1.97 -2.25 1.50", "imaginary_wavenumber_cm⁻¹": 1317}, "end": {"hydrogen_is": "a hydroxyl", "hydrogen": [{"nearest_O_Å": 0.994, "next_O_Å": 1.74, "between_those_O_Å": 2.73, "nearest_O's_metals": "Ga at 1.91 Å (5 O), Ga at 2.07 Å (5 O), In at 2.44 Å (5 O)", "Bader_charge_e": 0.61}], "trapped_electrons": {"of_the_highest_filled_level": "Ga with 3 O has 22% (and gains 0.67 e), In with 5 O has 17% (and gains 0.51 e)", "closest_of_those_metals": "Ga–In at 2.94 Å, against 3.67 in the perfect film"}}, "end_over_the_start_eV": {"r²SCAN": 0.16, "HSE06": 0.06, "DD-PBE0": 0.09, "HISS": 0.22, "HSE06, relaxed": 0.08}, "barrier_eV": {"r²SCAN": 1.21, "HSE06": 1.24, "DD-PBE0": 1.28, "HISS": 1.44, "HSE06, relaxed": 1.25}, "barrier's_range_across_methods": {"eV": 0.23, "percent_of_their_mean": 18}, "zero-point_change_eV": -0.07, "rates": {"100 °C": {"prefactor_THz": 140.0, "log10_of_the_rate_per_second": {"r²SCAN": -2.2, "HSE06": -2.6, "DD-PBE0": -3.1, "HISS": -5.3, "HSE06, relaxed": -2.7}, "range_in_decades": 3.1, "H's_rate_over_D's": 4.1}, "250 °C": {"prefactor_THz": 40.0, "log10_of_the_rate_per_second": {"r²SCAN": 1.9, "HSE06": 1.7, "DD-PBE0": 1.3, "HISS": -0.3, "HSE06, relaxed": 1.6}, "range_in_decades": 2.2, "H's_rate_over_D's": 2.2}, "400 °C": {"prefactor_THz": 26.0, "log10_of_the_rate_per_second": {"r²SCAN": 4.4, "HSE06": 4.1, "DD-PBE0": 3.9, "HISS": 2.6, "HSE06, relaxed": 4.1}, "range_in_decades": 1.7, "H's_rate_over_D's": 1.8}}}, {"hop": "H moves among the metals", "saddles_on_the_way": 2, "H_moves_Å": [2.84], "film's_change": {"furthest_move": "O by 1.16 Å", "move_over_0.5_Å": "3 O, 1 Ga and 1 In", "bonds_broken": "3 Ga–O", "bonds_made": "1 In–O and 2 Ga–O"}, "saddle": {"its_unstable_mode_moves_most": "H", "hydrogen": [{"nearest_O_Å": 2.497, "its_metals": "Ga at 1.79 Å (3 O), In at 2.02 Å (5 O)", "Bader_charge_e": -0.45}], "atoms_within_3.5_Å_of_the_moving_H_xyz": "H 0.00 0.00 0.00; Ga -0.98 1.50 -0.03; In -0.45 -0.75 -1.82; O -0.76 1.45 -1.89; O -2.53 0.51 0.22; O 2.29 0.75 1.26; O -1.66 -2.06 -0.64; O 0.25 2.75 0.52; O 1.23 -1.98 1.61; O 2.40 -1.44 -1.15; O 2.31 1.52 -1.33; In 1.30 -0.23 2.83; Ga 0.96 1.60 -2.52; Ga 2.20 2.44 0.39; Ga -3.03 -1.30 0.55", "imaginary_wavenumber_cm⁻¹": 99}, "end": {"hydrogen_is": "H on metal", "hydrogen": [{"nearest_O_Å": 2.481, "its_metals": "In at 1.71 Å (5 O)", "Bader_charge_e": -0.31}]}, "end_over_the_start_eV": {"r²SCAN": 1.1, "HSE06": 1.1, "DD-PBE0": 1.09, "HISS": 1.12, "HSE06, relaxed": 1.12}, "barrier_eV": {"r²SCAN": 1.46, "HSE06": 1.51, "DD-PBE0": 1.51, "HISS": 1.63, "HSE06, relaxed": 1.51}, "barrier's_range_across_methods": {"eV": 0.16, "percent_of_their_mean": 11}, "zero-point_change_eV": -0.02, "rates": {"100 °C": {"prefactor_THz": 7.5, "log10_of_the_rate_per_second": {"r²SCAN": -6.9, "HSE06": -7.5, "DD-PBE0": -7.6, "HISS": -9.1, "HSE06, relaxed": -7.6}, "range_in_decades": 2.2, "H's_rate_over_D's": 1.1}, "250 °C": {"prefactor_THz": 7.0, "log10_of_the_rate_per_second": {"r²SCAN": -1.2, "HSE06": -1.7, "DD-PBE0": -1.7, "HISS": -2.8, "HSE06, relaxed": -1.7}, "range_in_decades": 1.6, "H's_rate_over_D's": 1.1}, "400 °C": {"prefactor_THz": 6.7, "log10_of_the_rate_per_second": {"r²SCAN": 1.9, "HSE06": 1.5, "DD-PBE0": 1.5, "HISS": 0.6, "HSE06, relaxed": 1.5}, "range_in_decades": 1.2, "H's_rate_over_D's": 1.0}}}]}], "note_on_the_runs": "A run of rough relaxations has up to four, with the time of all and the steps of the longest.", "run_times": ["rough r²SCAN relaxations of a search, in our DFT code, 9 runs (180 atoms): 500 to 718 s each on 8 vCPUs (AMD EPYC).", "rough r²SCAN bands, with their saddles and descents, in our DFT code, 27 runs (180 atoms): 360 to 2,481 s each on 8 vCPUs (AMD EPYC).", "r²SCAN saddle search and single point, in our DFT code, 4 runs (180 atoms): 233 to 419 s each on 8 vCPUs (AMD EPYC).", "single points in HSE06, DD-PBE0, HISS, with the search for lower states, in our DFT code, 6 runs (180 atoms): 38 to 62 s each on one H200.", "HSE06 saddle search and single point, in our DFT code, 3 runs (180 atoms): 27 to 48 s each on one H200.", "r²SCAN relaxation and single point, in our DFT code, 3 runs (180 atoms): 258 to 292 s each on 8 vCPUs (AMD EPYC).", "HSE06 relaxation and single point, in our DFT code, 3 runs (180 atoms): 23 to 38 s each on one H200.", "the whole cell's rough r²SCAN force constants, by finite differences, in our DFT code, 4 runs (180 atoms): 209 to 219 s each on one H200."]}